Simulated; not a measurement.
{"series": "Local modes of an interstitial H paired with another defect, in rutile SnO₂", "what_changes": "the partner, with the pair's charge", "about": "These values are gathered from the members' own records, and the series may have further members that aren't given here. A pair of members is compared in the methods that have both. The methods disagree on it if two put it in opposite orders, each by more than any stated margin, and it's otherwise too close to tell if one is within that margin. Signs are counted likewise. A percentage is null where the mean size is within the margin. Agreement between methods doesn't show that they're right.", "quantities": [{"quantity": "the harmonic wavenumber of the highest local vibrational mode of the defect's light atoms and their neighbours, in cm⁻¹", "methods_and_checks": ["Plane-wave PAW DFT in VASP, by finite displacements, in cells of 64 to 224 sites. Each method relaxes the defect itself, on one fixed lattice. A mode counts as local only outside the host's phonon bands, so a defect with none may still vibrate faster than one whose mode lies in a gap between them. Another method's value is for the mode that is highest in r²SCAN, though it may not be that method's own highest. It's r²SCAN's value times their ratio, which may be from a smaller cell or fewer k-points. A small v is a vacancy. For modes of H, r²SCAN passed a check against 43 measured lines, mostly stretches, in Si, Ge, III–V and II–VI compounds and oxides. Taking the anharmonic fundamental where one is given, it was 3.3% off on average and 12% at worst, and its changes between defects in one host were 15% off, with the right sign in all 61 that were over 3%. Ten of those stretches have only a harmonic value, which was 5% too high on average. With the same anharmonic shifts, HSE06 was about 4% off (mostly too high), PBEsol 6% (mostly too low) and RPBE 3%."], "members": [{"member": "v_O–H_i(+1)", "note": "In r²SCAN it lies 40% above the host's phonon bands. The light atom with the largest share is H (92%), which is nearest to Sn at 2.11 Å and Sn at 2.12 Å. The H is substitutional.", "r²SCAN": 1085.0, "HSE06": 1080.0, "PBEsol": 1061.0, "RPBE": 1109.0}, {"member": "v_Sn–H_i(-3)", "note": "In r²SCAN it lies 352% above the host's phonon bands. The light atom with the largest share is H (94%), which is nearest to O at 0.98 Å.", "r²SCAN": 3498.0, "HSE06": 3587.0, "PBEsol": 3349.0, "RPBE": 3444.0}, {"member": "N_O–H_i(0)", "note": "In r²SCAN it lies 336% above the host's phonon bands. The light atom with the largest share is H (94%), which is nearest to N at 1.02 Å.", "r²SCAN": 3371.0, "HSE06": 3419.0, "PBEsol": 3203.0, "RPBE": 3291.0}, {"member": "Zn_Sn–H_i(-1)", "note": "In r²SCAN it lies 341% above the host's phonon bands. The light atom with the largest share is H (94%), which is nearest to O at 0.98 Å.", "r²SCAN": 3410.0, "HSE06": 3514.0, "PBEsol": 3165.0, "RPBE": 3403.0}, {"member": "Ga_Sn–H_i(0)", "note": "In r²SCAN it lies 346% above the host's phonon bands. The light atom with the largest share is H (94%), which is nearest to O at 0.98 Å.", "r²SCAN": 3450.0, "HSE06": 3546.0, "PBEsol": 3183.0, "RPBE": 3266.0}, {"member": "In_Sn–H_i(0)", "note": "In r²SCAN it lies 343% above the host's phonon bands. The light atom with the largest share is H (94%), which is nearest to O at 0.98 Å.", "r²SCAN": 3426.0, "HSE06": 3520.0, "PBEsol": 3116.0, "RPBE": 3190.0}], "agreement": {"margin": 10.0, "all methods": {"on_each_member's_sign": {"agree": 6, "disagree": 0}, "on_each_pair's_order": {"agree": 10, "disagree": 5}}, "HSE06 against r²SCAN": {"on_each_member's_sign": {"agree": 6, "disagree": 0}, "on_each_pair's_order": {"agree": 14, "disagree": 0, "too_close_to_tell": 1}, "mean_difference": 71.0, "mean_absolute_difference_as_percent_of_the_mean_size": 2.4, "mean_absolute_difference_in_changes_between_members_as_percent_of_their_mean_size": 5.6}, "PBEsol against r²SCAN": {"on_each_member's_sign": {"agree": 6, "disagree": 0}, "on_each_pair's_order": {"agree": 11, "disagree": 4}, "mean_difference": -194.0, "mean_absolute_difference_as_percent_of_the_mean_size": 6.4, "mean_absolute_difference_in_changes_between_members_as_percent_of_their_mean_size": 15.1}, "RPBE against r²SCAN": {"on_each_member's_sign": {"agree": 6, "disagree": 0}, "on_each_pair's_order": {"agree": 11, "disagree": 4}, "mean_difference": -89.5, "mean_absolute_difference_as_percent_of_the_mean_size": 3.2, "mean_absolute_difference_in_changes_between_members_as_percent_of_their_mean_size": 15.1}}}]}